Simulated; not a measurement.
{"formula": "Rb4KAt5", "space_group": "Immm", "property": "Bader charges", "method": {"name": "r²SCAN+rVV10, with Bader's analysis of the density", "program": "our DFT code", "known_error": "In our tests on over 100 crystals, our DFT code's and VASP's mean charges of an element differed by 0.01 e in the median, and by about 0.3 e at most, in perchlorates, where our DFT code's match a calculation with all the electrons."}, "notes": ["A Bader charge is not an oxidation state: in a salt it's usually smaller, and in an alloy it also counts how the atoms share the space.", "Our own script averages the atoms' charges, and gives any maximum of the density on a bond between two like atoms of a non-metal or metalloid to those atoms.", "The values leave out spin–orbit coupling.", "The remaining notes are on the crystal's structure and ground state.", "Nearly all the compounds of At from which the hull is built are copies of like elements' compounds, so a missing competing phase is likelier than usual.", "Spin–orbit coupling, left out unless a result names it, is strong in At. In our r²SCAN tests it raised four astatides' formation energies by 0.2 eV per At atom, lowered KAtF₄'s by as much, and narrowed the astatides' gaps by up to 0.9 eV.", "The gap in r²SCAN+rVV10 is typically 20 to 30% too narrow, by our tests.", "With spin–orbit coupling a gap in r²SCAN+rVV10 is usually too narrow, so it needn't be nearer the real one than the gap without."], "values": {"mean_charges_e": {"Rb": 0.81, "K": 0.82, "At": -0.81}, "mean_basin_volumes_Å3": {"Rb": 31.2, "K": 24.4, "At": 71.0}}, "structure": {"cell": {"a": 5.235, "b": 7.421, "c": 26.231}, "sites": [["Rb", "4i", 0, 0, 0.1974], ["Rb", "4i", 0, 0, 0.4001], ["K", "2a", 0, 0, 0], ["At", "2d", 0.5, 0, 0.5], ["At", "4j", 0.5, 0, 0.0954], ["At", "4j", 0.5, 0, 0.2988]], "relaxed_in": "r²SCAN+rVV10", "starting_structure": "a guess, made by putting other elements into another crystal's structure, with its cell estimated from like compounds, by learned potentials and a fit to DFT's volumes"}, "ground_state": {"method": "r²SCAN+rVV10", "program": "our DFT code", "energy_above_hull_meV_per_atom": 2, "magnetic_order": "none"}, "run_times": {"this_property": ["Our DFT code, r²SCAN+rVV10 single point with Bader charges (10 atoms, 80 k-points): 66 s on 4 vCPUs (Intel Xeon)."]}}